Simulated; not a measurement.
{"property": "nucleation of a metal on a surface: a small cluster, flat against heaped", "metal": "Au", "atoms": 5, "substrate": "monolayer 1T-PtSe₂", "series": ["Au clusters on monolayer 1T-PtSe₂, by the number of atoms", "Clusters of 5 atoms on monolayer 1T-PtSe₂, by the metal", "Clusters of 5 Au atoms, by the substrate"], "slab": "It's one free-standing layer. Its cell has 48 atoms.", "method": "Plane-wave PAW DFT, with a dipole correction, a 2×2 k-mesh and 0.03 eV of Gaussian smearing, from which the energies are extrapolated to none. r²SCAN+rVV10 (cutoff 570 eV) chose the structures. PBEsol (420 eV) and rev-vdW-DF2 (420 eV) relaxed those again wherever they give a value, with no wider search. Each of these has its own lattice constant. In the DFT code each final energy had a search for lower electronic states with collinear spins, which doesn't try every magnetic order. There is no spin–orbit, zero-point or thermal term, and no vibrations were calculated. The free atom is in each method's lowest state, which needn't be the real atom's.", "search": "The learned potentials PET-MAD-S v1.6.0 and PET-OMat-S v1.0.0 (with D3) and a third one relaxed 470 random, grown and altered starts, and any that split or came within 4.3 Å of its periodic image was dropped. r²SCAN+rVV10 at 450 eV on a 1×1 k-mesh shifted off Γ began to relax 17 of their low structures, and went on with 5, of which 3 had the full settings. A potential also chose some of the relaxations' steps, but every structure here ends on DFT's own forces (at most 0.06 eV/Å, or 0.08 in the other relaxed methods).", "definitions": "A cluster is heaped if an atom sits on top of others, or stands over 1.2 Å above one and clearly further from the slab, so an upright one counts. Any other is called flat, and can be tilted, puckered or even three-dimensional. Either may be a saddle. One under which a bond of the slab has parted counts apart, as reacted. Reactions, alloying and defects weren't searched for. But for their difference, the energies are of the lower of flat and heaped, and a positive binding is a gain.", "known_errors": "This method missed our own marks against measurements. In r²SCAN+rVV10, dimers' binding on metals had a median error of 47% (0.09 eV; always guessing the measured median gives 34%), too strong in 6 of 14, with the right sign in 10 of 11 changes over 0.1 eV. Lone atoms' binding, nearly all on metals, had a median error of 26% (0.53 eV; always guessing the measured median gives 15%), too strong in 21 of 26, with the right sign in 48 of 62 changes over 0.1 eV. Whether the flat cluster of six is the lower gave the observed wetting in 50 of 59 pairs, and wrongly said 'wets' in 9 and 'does not wet' in 0, while guessing that metals alone are wetted gets 50. No nitride, silica or passivated face was among these. A search of twice the effort from another seed, on 25 random pairs of this sort, ended over 0.1 eV lower for 8 of 129 structures and as much higher for 1 (by at most 1.2 eV, or 11% of that one's binding against free atoms). It found 6 forms that the first hadn't, and missed 3. With a denser mesh (and a metal one layer thicker) or a wider sheet, the binding per atom of 12 clusters of four against free atoms moved by at most 0.09 eV (2%). Heaped less flat moved by at most 0.11 eV (10% of its mean size), but for one case whose new search missed the lowest heap, by 2.0 eV.", "note": "Its flat form's atoms differ in height by 1.0 Å, so that form isn't a level layer.", "energies_eV": {"heaped less flat, for the whole cluster (positive if flat is lower)": {"r²SCAN+rVV10": 0.0, "PBEsol": 0.03, "rev-vdW-DF2": -0.02}, "binding per atom, against lone adatoms": {"r²SCAN+rVV10": 0.94, "PBEsol": 0.84, "rev-vdW-DF2": 0.79}, "binding of the last atom, against a lone adatom": {"r²SCAN+rVV10": 1.36, "PBEsol": 1.28, "rev-vdW-DF2": 1.14}, "energy per atom over the bulk metal": {"r²SCAN+rVV10": 1.32, "PBEsol": 1.2, "rev-vdW-DF2": 1.1}, "binding per atom, against free atoms": {"r²SCAN+rVV10": 2.5, "PBEsol": 2.53, "rev-vdW-DF2": 2.27}, "binding against two clusters, of 3 and 2 atoms": {"r²SCAN+rVV10": 1.57, "PBEsol": 1.46, "rev-vdW-DF2": 1.33}}, "agreement_on_the_sign": {"heaped less flat, for the whole cluster (positive if flat is lower)": "too close to tell, as a value is within 0.05 eV of zero", "binding per atom, against lone adatoms": "all 3 methods agree"}, "structures_in_r²SCAN+rVV10": {"surface_cell_ang": [[14.74, 0.0], [7.37, 12.76]], "flat": {"shape": "three-dimensional", "raised_atoms": 0, "distances_between_neighbours_ang": [2.65, 2.65, 2.67, 2.67, 2.71, 2.72, 2.72], "each_atom's_nearest_in_the_slab_ang": ["Se 2.57", "Se 3.32", "Se 2.48", "Se 2.48", "Se 2.57"], "heights_over_the_clean_slab's_highest_atom_but_H_ang": [2.25, 3.27, 2.22, 2.22, 2.25], "largest_move_of_a_slab_atom_but_H_ang": 0.05, "bader_charge_e": -0.13, "atoms'_Hirshfeld_moments_muB": [0.0, 0.0, 0.0, 0.0, 0.0], "moment_of_the_cell_muB": 0.0, "work_function_eV": 4.9, "binding_within_the_cluster_lifted_off_and_frozen_eV": 9.06, "binding_of_that_frozen_cluster_to_the_slab_eV": 3.42, "distance_to_its_periodic_image_ang": 9.9, "atoms_from_its_middle_ang": ["Au 2.42 1.05 -0.19", "Au 0.00 0.71 0.83", "Au 1.36 -1.41 -0.22", "Au -1.36 -1.40 -0.22", "Au -2.42 1.05 -0.19"], "nearest_slab_atoms_ang": ["Se 1.85 -2.37 -2.45", "Se -1.86 -2.37 -2.45", "Se 3.66 0.87 -2.43", "Se -3.67 0.87 -2.43", "Se 0.00 0.85 -2.49"]}, "heaped": {"shape": "planar", "raised_atoms": 2, "distances_between_neighbours_ang": [2.63, 2.63, 2.64, 2.64, 2.71, 2.71, 2.77], "each_atom's_nearest_in_the_slab_ang": ["Se 4.87", "Se 2.46", "Se 2.41", "Se 4.87", "Se 2.46"], "heights_over_the_clean_slab's_highest_atom_but_H_ang": [4.53, 2.26, 2.28, 4.53, 2.26], "largest_move_of_a_slab_atom_but_H_ang": 0.14, "bader_charge_e": -0.06, "atoms'_Hirshfeld_moments_muB": [0.0, 0.0, 0.0, 0.0, 0.0], "moment_of_the_cell_muB": 0.0, "work_function_eV": 4.42, "binding_within_the_cluster_lifted_off_and_frozen_eV": 9.27, "binding_of_that_frozen_cluster_to_the_slab_eV": 3.22, "distance_to_its_periodic_image_ang": 9.3, "atoms_from_its_middle_ang": ["Au 0.61 -1.25 1.36", "Au 1.42 -2.31 -0.91", "Au 0.04 0.02 -0.89", "Au -0.78 1.15 1.36", "Au -1.29 2.38 -0.91"], "nearest_slab_atoms_ang": ["Se 0.17 0.10 -3.30", "Se -1.68 3.27 -3.18", "Se 2.00 -3.09 -3.18"]}}, "lone_adatom": {"binding_against_the_free_atom_eV": {"r²SCAN+rVV10": 1.55, "PBEsol": 1.7, "rev-vdW-DF2": 1.47}, "in_r²SCAN+rVV10": {"each_atom's_nearest_in_the_slab_ang": ["Se 2.69, Se 2.69, Se 2.71"], "heights_over_the_clean_slab's_highest_atom_but_H_ang": [1.72], "largest_move_of_a_slab_atom_but_H_ang": 0.06, "bader_charge_e": 0.0, "atoms'_Hirshfeld_moments_muB": [0.1], "moment_of_the_cell_muB": 0.5, "work_function_eV": 4.87}}, "free_atom's_unpaired_electrons": {"r²SCAN+rVV10": 1.0, "PBEsol": 1.0, "rev-vdW-DF2": 1.0, "HSE06+D3(BJ)": 1.0}, "bulk_metal_cohesive_energy_eV": {"r²SCAN+rVV10": 3.82, "PBEsol": 3.73, "rev-vdW-DF2": 3.37}, "clean_slab_in_r²SCAN+rVV10": {"band_edges_from_the_vacuum_on_a_3x3_mesh_through_Gamma_eV": [-5.95, -4.36]}, "other_runs": "Those of the lone adatom, the clean slab and the other references are in this pair's record of two atoms, and each smaller cluster's in its own.", "run_times": ["relaxations with a learned potential, and not DFT, 5 runs (53 atoms): 1 to 22 s each on one shared H100.", "search for a cluster's structures on the learned potential PET-MAD-S v1.6.0 (53 atoms): 136 s on 8 vCPUs (Intel Xeon).", "search for a cluster's structures on the learned potential PET-OMat-S v1.0.0 (53 atoms): 213 s on 8 vCPUs (AMD EPYC).", "r²SCAN+rVV10 points of a first look at a cluster, in the DFT code, 7 runs (53 atoms): 109 to 200 s each on 8 vCPUs (AMD EPYC, AMD EPYC 9755).", "r²SCAN+rVV10 points of a first look at a cluster (first steps chosen on PET-MAD-S v1.6.0, corrected to them), in the DFT code, 5 runs (53 atoms): 157 to 301 s each on 8 vCPUs (AMD EPYC, AMD EPYC 9755).", "r²SCAN+rVV10 points of a first look at a cluster (first steps chosen on PET-OMat-S v1.0.0, corrected to them), in the DFT code, 5 runs (53 atoms): 119 to 251 s each on 8 vCPUs (AMD EPYC, AMD EPYC 9755, Intel Xeon).", "r²SCAN+rVV10 points that relax a cluster (first steps chosen on PET-MAD-S v1.6.0, corrected to them), in the DFT code (53 atoms): 83 s on 8 vCPUs (AMD EPYC).", "r²SCAN+rVV10 points that relax a cluster, in the DFT code, 3 runs (53 atoms): 138 to 216 s each on 8 vCPUs (AMD EPYC, Intel Xeon).", "r²SCAN+rVV10 points that relax a cluster, with the search for lower states (first steps chosen on PET-MAD-S v1.6.0, corrected to them), in the DFT code (53 atoms): 636 s on 16 vCPUs (AMD EPYC).", "r²SCAN+rVV10 points that relax a cluster, with the search for lower states, in the DFT code, 2 runs (53 atoms): 783 to 1,471 s each on 16 vCPUs (AMD EPYC, Intel Xeon).", "PBEsol points that relax a cluster, with the search for lower states (first steps chosen on PET-MAD-S v1.6.0, corrected to them), in the DFT code (53 atoms): 180 s on 16 vCPUs (AMD EPYC).", "rev-vdW-DF2 points that relax a cluster, with the search for lower states (first steps chosen on PET-MAD-S v1.6.0, corrected to them), in the DFT code (53 atoms): 296 s on 16 vCPUs (Intel Xeon).", "r²SCAN+rVV10 single points of a cluster lifted off its slab, with the search for lower states, in the DFT code, 2 runs (5 atoms): 179 to 239 s each on 8 vCPUs (AMD EPYC 9755).", "PBEsol points that relax a cluster, with the search for lower states, in the DFT code (53 atoms): 133 s on 16 vCPUs (AMD EPYC).", "rev-vdW-DF2 points that relax a cluster, with the search for lower states, in the DFT code (53 atoms): 186 s on 16 vCPUs (Intel Xeon)."]}